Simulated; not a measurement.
{"material": "amorphous Si₅₅Al₄₅ oxynitride with 10% N", "family": "silicate, aluminate and oxynitride glasses", "design": {"Al": 45, "Mg": 0, "Sr": 0, "La": 0, "Y": 0, "Sc": 0, "Ta": 0, "Ti": 0, "nitrogen": 10}, "nominal_atomic_percent": {"Si": 20.44, "Al": 16.73, "O": 56.55, "N": 6.28}, "method": "One small cell of this glass, which a learned potential quenched from the melt. r²SCAN in the DFT code relaxed the atoms without spin, in a cell whose volume the potential had set, and HSE06 was run on the result. A gap lies between a cell's highest filled and lowest empty levels at Γ, so tail and defect states count. The formation energy is from the elements' crystals and O₂ and N₂ molecules, with no correction. The quench is many orders of magnitude faster than any real melt's, and the glass has no hydrogen or pores, so a deposited film may be denser or lighter. This composition may crystallise, unmix or lose nitrogen when it is really melted.", "check_against_measurements": "None of these values has been checked against measurements.", "atoms_in_the_cell": {"Al": 13, "N": 5, "O": 44, "Si": 16}, "shows_crystalline_order": false, "formation_energy_ev_per_atom": -2.751, "r2scan_gap_ev": 3.478, "hse06_gap_ev": 4.489, "relaxation": {"converged": true, "steps": 6, "energy_change_ev": -0.072, "largest_force_left_ev_per_angstrom": 0.03}, "structure_from_the_learned_potential": {"cubic_cell_side_angstrom": 10.063, "positions_angstrom": {"Al": [[6.805, 9.492, 0.613], [0.198, 8.402, 8.995], [3.315, 1.414, 0.156], [5.736, 1.884, 9.355], [1.122, 2.55, 1.882], [5.698, 3.011, 5.512], [7.316, 7.094, 1.683], [9.473, 6.246, 3.453], [10.021, 5.627, 10.062], [9.214, 0.846, 5.5], [7.627, 7.474, 8.448], [5.708, 2.603, 2.36], [8.127, 4.284, 8.324]], "N": [[8.86, 5.961, 1.703], [9.529, 3.994, 9.401], [7.192, 0.807, 9.571], [4.125, 1.261, 8.617], [8.945, 4.661, 3.982]], "O": [[2.087, 7.834, 5.524], [1.368, 3.142, 7.665], [1.371, 8.648, 3.106], [9.378, 6.83, 8.909], [3.99, 8.037, 2.717], [1.756, 2.404, 0.148], [6.051, 6.45, 2.702], [3.626, 5.527, 3.546], [8.745, 9.07, 8.375], [6.5, 8.044, 7.158], [6.95, 5.71, 8.346], [7.371, 2.875, 5.081], [5.102, 9.533, 0.756], [2.5, 1.306, 6.275], [1.725, 5.766, 9.814], [4.902, 7.165, 5.092], [5.28, 4.36, 6.584], [0.047, 2.52, 5.443], [7.04, 3.688, 2.043], [5.119, 1.502, 6.104], [3.193, 6.825, 7.716], [2.461, 3.738, 5.241], [9.709, 3.349, 1.874], [3.656, 7.4, 0.195], [0.736, 0.931, 2.254], [2.466, 3.274, 2.668], [8.403, 0.43, 4.074], [7.36, 8.866, 2.286], [7.074, 7.789, 0.064], [9.882, 1.303, 8.93], [8.721, 4.422, 6.717], [6.17, 9.292, 4.764], [8.264, 1.101, 6.932], [6.166, 1.015, 2.814], [4.8, 3.232, 3.888], [9.707, 7.476, 4.556], [0.492, 9.846, 5.452], [0.391, 8.776, 0.624], [4.771, 2.276, 0.855], [6.463, 3.406, 8.688], [1.599, 8.796, 8.029], [4.045, 9.179, 6.661], [2.73, 9.844, 1.1], [4.359, 5.103, 9.086]], "Si": [[3.94, 0.923, 7.002], [8.498, 4.253, 2.357], [4.686, 6.773, 3.513], [2.636, 8.154, 6.997], [1.165, 9.558, 1.776], [5.603, 4.739, 8.104], [3.913, 8.607, 1.21], [3.29, 3.973, 3.834], [5.544, 8.392, 5.939], [8.441, 0.636, 8.452], [8.729, 3.689, 5.315], [7.026, 9.958, 3.541], [3.156, 6.229, 9.246], [0.55, 2.764, 9.04], [1.617, 2.673, 6.144], [0.869, 8.523, 4.667]]}}, "structure_relaxed_by_dft": {"cubic_cell_side_angstrom": 10.063, "positions_angstrom": {"Al": [[6.806, 9.493, 0.609], [0.21, 8.414, 9.006], [3.316, 1.422, 0.143], [5.742, 1.867, 9.353], [1.121, 2.561, 1.88], [5.714, 3.006, 5.498], [7.307, 7.094, 1.682], [9.414, 6.259, 3.493], [10.033, 5.621, 10.037], [9.17, 0.845, 5.498], [7.637, 7.471, 8.45], [5.716, 2.599, 2.358], [8.119, 4.262, 8.334]], "N": [[8.854, 5.954, 1.719], [9.531, 3.994, 9.394], [7.208, 0.809, 9.575], [4.126, 1.267, 8.604], [8.935, 4.653, 3.991]], "O": [[2.075, 7.852, 5.536], [1.372, 3.148, 7.658], [1.342, 8.661, 3.128], [9.386, 6.838, 8.914], [4.003, 8.032, 2.703], [1.749, 2.408, 0.143], [6.064, 6.455, 2.734], [3.622, 5.536, 3.558], [8.755, 9.067, 8.37], [6.481, 8.042, 7.175], [6.959, 5.701, 8.348], [7.385, 2.836, 5.058], [5.101, 9.535, 0.729], [2.503, 1.309, 6.269], [1.735, 5.77, 9.798], [4.907, 7.172, 5.097], [5.311, 4.362, 6.566], [0.038, 2.502, 5.444], [7.039, 3.686, 2.034], [5.123, 1.51, 6.11], [3.207, 6.823, 7.699], [2.461, 3.728, 5.236], [9.713, 3.355, 1.871], [3.658, 7.406, 0.18], [0.747, 0.943, 2.259], [2.47, 3.3, 2.657], [8.434, 0.419, 4.026], [7.342, 8.867, 2.283], [7.075, 7.79, 0.064], [9.886, 1.306, 8.88], [8.707, 4.384, 6.729], [6.221, 9.293, 4.79], [8.209, 1.085, 6.924], [6.148, 1.012, 2.835], [4.806, 3.241, 3.881], [9.694, 7.482, 4.588], [0.441, 9.827, 5.511], [0.39, 8.78, 0.643], [4.773, 2.279, 0.849], [6.455, 3.395, 8.674], [1.627, 8.807, 8.056], [4.055, 9.193, 6.662], [2.731, 9.839, 1.111], [4.361, 5.1, 9.075]], "Si": [[3.938, 0.927, 6.989], [8.503, 4.249, 2.355], [4.685, 6.78, 3.518], [2.645, 8.163, 7.006], [1.169, 9.568, 1.797], [5.605, 4.732, 8.095], [3.92, 8.616, 1.198], [3.296, 3.971, 3.838], [5.552, 8.399, 5.942], [8.438, 0.625, 8.44], [8.725, 3.678, 5.323], [7.033, 9.96, 3.542], [3.168, 6.233, 9.232], [0.546, 2.762, 9.026], [1.612, 2.667, 6.142], [0.851, 8.54, 4.691]]}}, "run_times": ["a learned potential's quench at 7 K/ps in LAMMPS, 4 melts to a run, 4 runs (398 to 401 atoms): 4,199 to 4,245 s each on 4 vCPUs (AMD EPYC).", "a learned potential's quench of 6 small cells in LAMMPS (78 atoms): 234 s on 4 vCPUs (AMD EPYC).", "r²SCAN relaxation, 6 runs (78 atoms): 16 to 73 s each on 16 vCPUs (AMD EPYC, Intel Xeon).", "r²SCAN single point, 6 runs (78 atoms): 5 to 16 s each on 16 vCPUs (AMD EPYC, Intel Xeon).", "HSE06 single point, 6 runs (78 atoms): 16 to 36 s each on 16 vCPUs (Intel Xeon)."]}